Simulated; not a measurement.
{"material": "I-42d CuPN₂(101) on P4₂/mnm FeF₂(001)", "family": "junctions of semiconductors and insulators", "design": {"substrate": "FeF2", "film": "CuPN2", "fit": 1}, "method": "One abrupt interface between two stoichiometric slabs in vacuum, at 0 K, with the film strained to the substrate. Indices are on the axes of each space group's standard setting. Each crystal was relaxed beforehand in r²SCAN+rVV10 in VASP. The learned potential PET-MAD ranked its faces and endings, and with D3 chose the arrangement, and but for magnetic metals and some other magnets set the film's thinning and inner displacements and each slab's far face, which DFT holds as they are. r²SCAN+rVV10 in our DFT code (PAW, 480 eV, dipole correction) relaxed up to 6 Å on each side of the interface, and the same atoms of each slab alone, for up to three pairs of endings. The values are those of the pair with the highest work of separation less the cost of its two cuts, which is the potential's less what the bare slabs gain in DFT. Band edges are those of the unstrained bulk crystals in HSE06, plus any spin–orbit shift from r²SCAN in VASP, lined up by the atoms' potentials in each slab's middle, and followed to the interface along any field there.", "check_against_measurements": {"summary": "The valence offsets were compared with published measurements on 103 pairs, whatever face was measured, and the conduction offsets on 40, many of them derived from measured gaps. They were 0.91 and 0.93 eV off (root mean square). Half of the valence offsets were within 0.38 eV, but 19 missed by over 1 eV, and the worst by 3.9 eV. Sorted afterwards, those with a face that is said to be made neutral by a partly filled plane, or with a warning of a field, did no better than predicting no change, and those with a gap of over 6 eV were about 1.2 eV off. The work and the dipole are unchecked. About a fifth of the library was added after this comparison: most of its magnets, ordered alloys and semimetals, every crystal of over 24 atoms, and those with Pr, Nd or a noble gas.", "properties": {"valence offset": {"bar": "missed, with a mean error in a change of 0.92 eV, against a bar of 0.35 and 1.76 for predicting no change", "least_change_taken_as_resolved": "0.95 eV"}, "conduction offset": {"bar": "missed, with a mean error in a change of 0.70 eV, against a bar of 0.35 and 1.42 for predicting no change", "least_change_taken_as_resolved": "0.95 eV"}}}, "known_limit": "Our DFT code often warns that a k-mesh, which is shifted off Γ, lacks the crystal's symmetry. For 107 bulk crystals with that warning, the HSE06 gaps were within 0.1 eV of VASP's. Its effect on the slabs is untested.", "warnings": ["HSE06 can miss a magnet's gap by over 1 eV. It makes those of iron(III)'s and chromium(III)'s oxides too wide, and those of manganese(II)'s compounds too narrow.", "Nothing tests how far the two crystals would react in time, or whether this interface could be grown. Other faces, endings or oxygen contents can give very different values."], "caution": "Some of these results are doubtful; see the notes after them.", "substrate": {"formula": "FeF2", "space_group": "P4_2/mnm", "lattice_lengths_A": [4.618, 4.618, 3.331], "face": "(001)", "cells_in_the_ending": 1, "outer_planes_before_relaxing": "FeF₂, FeF₂ at 1.7 Å", "on_the_relaxed_bare_face": "each element's outermost atom lies at a depth of 0.0 Å for F and 0.2 Å for Fe", "space_group_note": "The group is that without the spins. The cell was relaxed in a magnetic order of lower symmetry.", "hse06_gap_eV": 3.71, "r2scan_rvv10_gap_without_spin_orbit_coupling_eV": 1.29, "spin_orbit_coupling_included": false, "bare_ionisation_energy_eV": 5.39, "bare_electron_affinity_eV": 1.68}, "film": {"formula": "CuPN2", "space_group": "I-42d", "lattice_lengths_A": [4.45, 4.45, 7.667], "face": "(101)", "cells_in_the_ending": 2, "outer_planes_before_relaxing": "Cu, N at 0.5 Å, Cu at 1.0 Å, P₂N₂ at 1.8 Å", "on_the_relaxed_bare_face": "each element's outermost atom lies at a depth of 0.0 Å for Cu, 0.1 Å for N and 1.5 Å for P", "note": "The lattice lengths are the unstrained crystal's, and the bare levels the strained film's.", "hse06_gap_eV": 3.29, "r2scan_rvv10_gap_without_spin_orbit_coupling_eV": 2.12, "spin_orbit_coupling_included": true, "bare_ionisation_energy_eV": 6.77, "bare_electron_affinity_eV": 3.48}, "fit": "2 cells of CuPN₂(101) on 2 of FeF₂(001), with [010] along [100], in 42.7 Å² and 164 atoms; the film is strained by +4.2% and +3.8% in the plane and −2.6% along its normal", "values": {"valence_offset_eV": -0.0, "conduction_offset_eV": -0.43, "work_of_separation_J_per_m2": 1.19, "shortest_distance_across_A": 1.87, "interface_dipole_eV": 1.37, "alignment": "between types I and II, as the two valence edges are nearly level"}, "standard_errors": {"valence_offset_eV": 0.07, "conduction_offset_eV": 0.07, "interface_dipole_eV": 0.07}, "definitions": {"valence_offset_eV": "The film's valence edge less the substrate's.", "conduction_offset_eV": "The film's conduction edge less the substrate's.", "work_of_separation_J_per_m2": "The energy to part the interface into two relaxed slabs, with the film still strained.", "shortest_distance_across_A": "The shortest distance between an atom of the substrate and one of the film.", "interface_dipole_eV": "How far joining raises the film's levels against the substrate's, from where a common vacuum level puts them.", "standard_errors": "Rough allowances for tied endings, a field in a slab, charge in r²SCAN's bands or a semimetal's gap on the k-mesh. They aren't statistical, and leave out the method's own error."}, "search": ["the learned potential PET-MAD, with D3's dispersion, relaxed 32 placings, and has a work of separation of 1.08 J/m² for this one", "FeF₂ ends, before relaxing and in one cell of its face, in FeF₂, FeF₂ at 1.7 Å", "CuPN₂(101) is made neutral by a partly filled outer plane, and ends, before relaxing and in 2 cells of its face, in Cu, N at 0.5 Å, Cu at 1.0 Å, P₂N₂ at 1.8 Å", "the potential has no spin, and was given Zn in place of Fe"], "other_endings": [], "bonding": "shortest distance across 1.87 Å (N–Fe, the film's atom first); contacts within 1.17 times their covalent radii and 0.7 Å of both atoms' shortest: N–Fe 2.3 per nm² at 1.87 Å, Cu–F 2.3 per nm² at 2.00 Å", "magnetism": ["bulk FeF₂ is antiferromagnetic, with 3.7 µB on Fe, which came lowest from 7 collinear starts in VASP's r²SCAN before it was relaxed; longer and non-collinear orders weren't tried, and the real crystal's may differ", "in our DFT code's spheres, which differ from VASP's, its magnetic atoms nearest the interface have 3.2 to 3.4 µB on Fe, against 3.2 µB on Fe at the bare face; inside the slab they have 3.4 µB on Fe", "FeF₂'s cells are counted as magnetic ones, and its slab's moments needn't cancel", "with spins started as in the bulk, the joined cell has −0.1 µB, and its parts 0.0"], "moments_of_the_structures_atoms_bohr_magnetons": [-3.17, -0.04, -0.04, 3.35, -0.03, -0.03, -3.39, 0.01, 0.01, 3.38, -0.01, -0.01, -3.38, 0.0, 0.0, 3.38, -0.0, -0.0, -3.38, 0.0, 0.0, 3.38, -0.0, -0.0, -3.38, 0.0, 0.0, 3.38, -0.0, -0.0, -3.38, 0.01, 0.01, 3.38, -0.0, -0.0, -3.43, 0.02, 0.01, 3.2, 0.03, 0.04, -3.17, -0.04, -0.04, 3.35, -0.03, -0.03, -3.39, 0.01, 0.01, 3.38, -0.01, -0.01, -3.38, 0.0, 0.0, 3.38, -0.0, -0.0, -3.38, 0.0, 0.0, 3.38, -0.0, -0.0, -3.38, 0.0, 0.0, 3.38, -0.0, -0.0, -3.38, 0.01, 0.01, 3.42, -0.01, -0.01, -3.4, 0.02, 0.01, 3.41, 0.03, 0.02, -0.15, -0.12, -0.26, -0.0, 0.01, 0.0, 0.05, 0.07, -0.02, 0.0, 0.0, -0.02, 0.1, -0.01, 0.16, -0.0, 0.01, -0.07, 0.12, 0.0, 0.01, 0.0, -0.0, -0.01, 0.01, 0.0, 0.0, 0.0, -0.0, 0.01, -0.01, -0.0, 0.0, 0.0, -0.0, 0.0, -0.0, 0.0, 0.0, -0.0, 0.0, -0.0, -0.0, 0.0, -0.0, -0.0, -0.0, -0.0, 0.0, -0.01, -0.0, -0.0, -0.0, -0.0, -0.0, -0.0, 0.0, -0.0, -0.0, -0.0, -0.02, 0.01, -0.12, -0.01, -0.0, 0.01, -0.08, 0.01, -0.07, 0.0, -0.0, 0.01, -0.04, 0.01, -0.04, 0.02, -0.03, 0.05, 0.12, 0.2], "structure": {"cell_A": [[4.618, 0.0, 0.0], [0.0, 9.237, 0.0], [0.0, 0.0, 56.0]], "symbols": "Fe F F Fe F F Fe F F Fe F F Fe F F Fe F F Fe F F Fe F F Fe F F Fe F F Fe F F Fe F F Fe F F Fe F F Fe F F Fe F F Fe F F Fe F F Fe F F Fe F F Fe F F Fe F F Fe F F Fe F F Fe F F Fe F F Fe F F Fe F F Cu N Cu N N P P N N P P N N Cu Cu N N Cu Cu N N P P N N P P N N Cu Cu N N Cu Cu N N P P N N P P N N Cu Cu N N Cu Cu N N P P N N P P N N Cu Cu N N Cu Cu N N P P N N P P N N Cu N Cu", "substrate_atoms": 84, "positions_from_the_learned_potential_A": [[2.31, 2.31, 7.39], [3.61, 1.0, 7.17], [1.01, 3.61, 7.17], [4.62, 0.0, 8.66], [3.25, 3.24, 8.86], [1.37, 1.37, 8.86], [2.31, 2.31, 10.42], [3.71, 0.91, 10.35], [0.91, 3.72, 10.35], [0.0, 0.0, 11.95], [3.23, 3.23, 11.95], [1.39, 1.39, 11.95], [2.31, 2.31, 13.61], [3.7, 0.92, 13.61], [0.92, 3.7, 13.61], [0.0, 0.0, 15.28], [3.23, 3.23, 15.28], [1.39, 1.39, 15.28], [2.31, 2.31, 16.94], [3.7, 0.92, 16.94], [0.92, 3.7, 16.94], [0.0, 0.0, 18.61], [3.23, 3.23, 18.61], [1.39, 1.39, 18.61], [2.31, 2.31, 20.27], [3.7, 0.92, 20.27], [0.92, 3.7, 20.27], [0.0, 0.0, 21.94], [3.23, 3.23, 21.94], [1.39, 1.39, 21.94], [2.31, 2.31, 23.6], [3.7, 0.92, 23.6], [0.92, 3.7, 23.6], [0.01, 0.02, 25.13], [3.2, 3.19, 25.24], [1.38, 1.42, 25.23], [2.26, 2.24, 26.89], [3.64, 0.84, 26.75], [0.87, 3.65, 26.79], [0.01, 9.19, 28.23], [3.13, 3.18, 28.4], [1.28, 1.26, 28.5], [2.31, 6.93, 7.39], [3.61, 5.62, 7.17], [1.01, 8.23, 7.17], [4.62, 4.62, 8.66], [3.25, 7.86, 8.86], [1.37, 5.99, 8.86], [2.31, 6.93, 10.42], [3.71, 5.53, 10.35], [0.91, 8.33, 10.35], [0.0, 4.62, 11.95], [3.23, 7.85, 11.95], [1.39, 6.01, 11.95], [2.31, 6.93, 13.61], [3.7, 5.54, 13.61], [0.92, 8.32, 13.61], [0.0, 4.62, 15.28], [3.23, 7.85, 15.28], [1.39, 6.01, 15.28], [2.31, 6.93, 16.94], [3.7, 5.54, 16.94], [0.92, 8.32, 16.94], [0.0, 4.62, 18.61], [3.23, 7.85, 18.61], [1.39, 6.01, 18.61], [2.31, 6.93, 20.27], [3.7, 5.54, 20.27], [0.92, 8.32, 20.27], [0.0, 4.62, 21.94], [3.23, 7.85, 21.94], [1.39, 6.01, 21.94], [2.31, 6.93, 23.6], [3.7, 5.54, 23.6], [0.92, 8.32, 23.6], [4.6, 4.59, 25.14], [3.26, 7.83, 25.18], [1.42, 5.99, 25.19], [2.37, 6.96, 26.73], [3.75, 5.54, 26.75], [0.97, 8.34, 26.7], [0.03, 4.56, 28.27], [3.37, 7.84, 28.49], [1.44, 6.07, 28.22], [0.57, 6.48, 48.83], [2.12, 7.45, 48.74], [0.81, 8.79, 48.01], [3.98, 5.88, 47.47], [1.71, 1.26, 47.47], [2.83, 7.09, 47.37], [0.54, 2.48, 47.42], [1.25, 3.91, 46.85], [3.64, 8.55, 46.87], [0.54, 5.33, 46.44], [2.87, 0.75, 46.44], [1.71, 6.54, 46.16], [4.0, 1.97, 46.16], [0.57, 8.19, 45.53], [2.85, 3.59, 45.62], [4.35, 5.01, 45.0], [2.06, 0.38, 45.0], [2.86, 6.4, 44.48], [0.52, 1.76, 44.48], [3.99, 8.09, 43.77], [1.68, 3.47, 43.78], [2.83, 0.05, 43.6], [0.52, 4.67, 43.6], [1.24, 6.12, 43.14], [3.55, 1.5, 43.14], [0.53, 7.57, 42.69], [2.84, 2.95, 42.69], [1.67, 8.78, 42.51], [3.98, 4.16, 42.51], [0.55, 1.22, 41.78], [2.86, 5.84, 41.78], [4.38, 7.28, 41.26], [2.07, 2.66, 41.26], [2.86, 8.71, 40.75], [0.55, 4.1, 40.75], [3.98, 1.17, 40.02], [1.67, 5.78, 40.02], [2.83, 2.38, 39.84], [0.53, 7.0, 39.84], [1.24, 8.44, 39.39], [3.55, 3.82, 39.39], [0.53, 0.66, 38.94], [2.84, 5.28, 38.94], [1.67, 1.87, 38.76], [3.98, 6.49, 38.76], [0.55, 3.55, 38.03], [2.86, 8.16, 38.03], [4.38, 0.37, 37.51], [2.07, 4.99, 37.51], [2.86, 1.8, 37.0], [0.55, 6.42, 37.0], [3.98, 3.49, 36.27], [1.67, 8.11, 36.27], [2.83, 4.71, 36.09], [0.53, 0.09, 36.09], [1.24, 1.53, 35.64], [3.55, 6.15, 35.64], [0.52, 2.99, 35.19], [2.81, 7.58, 35.19], [1.68, 4.18, 35.0], [3.97, 8.79, 35.01], [0.55, 5.88, 34.31], [2.92, 1.21, 34.25], [4.36, 2.69, 33.77], [2.02, 7.31, 33.78], [2.84, 4.1, 33.23], [0.43, 8.72, 33.21], [3.98, 5.77, 32.63], [1.57, 1.04, 32.52], [2.77, 6.9, 32.34], [0.53, 2.37, 32.31], [1.27, 3.75, 31.84], [3.44, 8.32, 31.75], [0.46, 5.24, 31.44], [3.09, 0.61, 32.06], [1.62, 6.39, 31.33], [3.95, 1.79, 31.34], [2.96, 3.5, 30.62], [4.27, 4.94, 30.12], [2.78, 6.03, 29.68]], "relaxed_positions_A": [[2.31, 2.31, 7.39], [3.61, 1.0, 7.17], [1.01, 3.61, 7.17], [4.62, 0.0, 8.66], [3.25, 3.24, 8.86], [1.37, 1.37, 8.86], [2.31, 2.31, 10.42], [3.71, 0.91, 10.35], [0.91, 3.72, 10.35], [0.0, 0.0, 11.95], [3.23, 3.23, 11.95], [1.39, 1.39, 11.95], [2.31, 2.31, 13.61], [3.7, 0.92, 13.61], [0.92, 3.7, 13.61], [0.0, 0.0, 15.28], [3.23, 3.23, 15.28], [1.39, 1.39, 15.28], [2.31, 2.31, 16.94], [3.7, 0.92, 16.94], [0.92, 3.7, 16.94], [0.0, 0.0, 18.61], [3.23, 3.23, 18.61], [1.39, 1.39, 18.61], [2.31, 2.31, 20.27], [3.7, 0.92, 20.27], [0.92, 3.7, 20.27], [0.0, 0.0, 21.94], [3.23, 3.23, 21.94], [1.39, 1.39, 21.94], [2.31, 2.31, 23.6], [3.7, 0.92, 23.6], [0.92, 3.7, 23.6], [0.01, 0.01, 25.25], [3.22, 3.21, 25.28], [1.37, 1.41, 25.25], [2.24, 2.23, 26.97], [3.64, 0.84, 26.87], [0.91, 3.67, 26.87], [-0.04, 9.26, 28.56], [3.31, 3.1, 28.4], [1.3, 1.31, 28.62], [2.31, 6.93, 7.39], [3.61, 5.62, 7.17], [1.01, 8.23, 7.17], [4.62, 4.62, 8.66], [3.25, 7.86, 8.86], [1.37, 5.99, 8.86], [2.31, 6.93, 10.42], [3.71, 5.53, 10.35], [0.91, 8.33, 10.35], [0.0, 4.62, 11.95], [3.23, 7.85, 11.95], [1.39, 6.01, 11.95], [2.31, 6.93, 13.61], [3.7, 5.54, 13.61], [0.92, 8.32, 13.61], [0.0, 4.62, 15.28], [3.23, 7.85, 15.28], [1.39, 6.01, 15.28], [2.31, 6.93, 16.94], [3.7, 5.54, 16.94], [0.92, 8.32, 16.94], [0.0, 4.62, 18.61], [3.23, 7.85, 18.61], [1.39, 6.01, 18.61], [2.31, 6.93, 20.27], [3.7, 5.54, 20.27], [0.92, 8.32, 20.27], [0.0, 4.62, 21.94], [3.23, 7.85, 21.94], [1.39, 6.01, 21.94], [2.31, 6.93, 23.6], [3.7, 5.54, 23.6], [0.92, 8.32, 23.6], [4.61, 4.6, 25.23], [3.25, 7.85, 25.21], [1.4, 6.0, 25.25], [2.35, 7.01, 26.87], [3.72, 5.57, 26.82], [0.94, 8.37, 26.89], [-0.06, 4.59, 28.45], [3.29, 7.9, 28.56], [1.35, 6.03, 28.32], [0.63, 6.46, 48.95], [2.18, 7.43, 48.86], [0.87, 8.77, 48.13], [4.04, 5.86, 47.59], [1.77, 1.24, 47.59], [2.89, 7.07, 47.49], [0.6, 2.46, 47.53], [1.31, 3.89, 46.97], [3.7, 8.53, 46.98], [0.59, 5.31, 46.56], [2.93, 0.73, 46.56], [1.77, 6.52, 46.27], [4.06, 1.94, 46.28], [0.63, 8.17, 45.65], [2.91, 3.57, 45.73], [4.41, 4.99, 45.11], [2.12, 0.36, 45.12], [2.92, 6.38, 44.6], [0.58, 1.74, 44.6], [4.05, 8.07, 43.89], [1.74, 3.45, 43.9], [2.89, 0.03, 43.72], [0.58, 4.65, 43.72], [1.3, 6.1, 43.25], [3.61, 1.48, 43.25], [0.59, 7.55, 42.81], [2.9, 2.93, 42.81], [1.73, 8.76, 42.63], [4.04, 4.14, 42.63], [0.61, 1.2, 41.9], [2.92, 5.82, 41.9], [4.44, 7.26, 41.38], [2.13, 2.64, 41.38], [2.92, 8.69, 40.87], [0.61, 4.07, 40.87], [4.04, 1.15, 40.14], [1.73, 5.76, 40.14], [2.89, 2.36, 39.95], [0.59, 6.98, 39.95], [1.3, 8.42, 39.5], [3.61, 3.8, 39.5], [0.59, 0.64, 39.06], [2.9, 5.25, 39.06], [1.73, 1.85, 38.88], [4.04, 6.47, 38.88], [0.61, 3.53, 38.15], [2.92, 8.14, 38.15], [4.44, 0.35, 37.63], [2.13, 4.97, 37.63], [2.92, 1.78, 37.12], [0.61, 6.4, 37.12], [4.04, 3.47, 36.39], [1.73, 8.09, 36.39], [2.89, 4.68, 36.2], [0.59, 0.07, 36.2], [1.3, 1.51, 35.75], [3.61, 6.13, 35.75], [0.58, 2.98, 35.3], [2.86, 7.55, 35.3], [1.73, 4.17, 35.12], [4.05, 8.75, 35.14], [0.6, 5.88, 34.42], [3.03, 1.22, 34.48], [4.41, 2.7, 33.88], [2.06, 7.3, 33.89], [2.84, 4.1, 33.36], [0.43, 8.74, 33.3], [3.97, 5.78, 32.74], [1.44, 1.02, 32.4], [2.78, 6.94, 32.44], [0.48, 2.36, 32.38], [1.23, 3.76, 31.95], [3.4, 8.35, 31.82], [0.46, 5.25, 31.59], [3.04, 0.65, 32.28], [1.63, 6.38, 31.43], [3.83, 1.85, 31.45], [2.9, 3.52, 30.81], [4.25, 4.95, 30.26], [2.7, 5.9, 29.8]], "largest_force_eV_per_A": 0.07}, "notes_on_the_results": {"warnings": ["The slab of FeF₂ carries a field, by which its levels are put 0.22 eV higher at the interface than in its middle. The values are less sure for that.", "The slab of CuPN₂ carries a field, by which its levels are put 0.39 eV lower at the interface than in its middle. The values are less sure for that.", "Alone, the slab of CuPN₂ has states deep in its gap, as a face that isn't fully reconstructed does. Its bare levels, the dipole and the work may therefore be far from a real surface's, and so may the line-up where the crystals hardly bond.", "The joined cell has next to no gap in r²SCAN, so the offsets depend on how the states there are filled.", "FeF₂'s d shells can be filled in several ways of nearly equal energy, and no lower one was sought, in the bulk or in a slab. Its gap and the work are less sure for that."]}, "run_times": ["structure search with the learned potential PET-MAD and D3 (164 atoms): 274 s on 16 vCPUs (Intel Xeon).", "r²SCAN+rVV10 potentials and edges of a bulk crystal in our DFT code, 2 runs (6 to 8 atoms): 6 s each on 16 vCPUs (AMD EPYC).", "HSE06 band edges of a bulk crystal in our DFT code, 2 runs (6 to 8 atoms): 8 to 11 s each on 16 vCPUs (AMD EPYC).", "r²SCAN+rVV10 relaxation of a slab in our DFT code, 3 runs (80 to 164 atoms): 144 to 3,516 s each on 16 vCPUs (AMD EPYC, Intel Xeon).", "r²SCAN+rVV10 single point of a slab in our DFT code, 3 runs (80 to 164 atoms): 31 to 897 s each on 16 vCPUs (AMD EPYC, Intel Xeon)."]}